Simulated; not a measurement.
{"film": "amorphous In–Zn oxide (In:Zn = 1:3)", "defect": "one Cl in place of an O", "series": "Cl atoms in place of O in amorphous In–Zn oxide (In:Zn = 1:3), from site to site", "method": "Plane-wave PAW DFT in our DFT code, at the one k-point (¼, ¼, ¼) and at the film's own fixed lattice. r²SCAN found the structures, with the middle of a smooth cutoff at 330 eV in the searches and then at 540 eV. HSE06, DD-PBE0 and HISS are single points at those structures, at 510 eV. DD-PBE0 has 1/ε∞ = 0.252 of exact exchange, by the film's calculated ε∞, and HISS is a double range-separated hybrid. An even number of electrons was relaxed without spin, and then tested for a lower magnetic state in r²SCAN, but not in the hybrids. \"HSE06, relaxed\" is no single point, but has each structure converged again in HSE06. At each charge DFT relaxed starting structures about the site. Where a first round of those gave a form of the wanted sort, with an even number of electrons, a learned potential proposed more. The lowest form of that sort was taken, which needn't be the lowest in the cell. Where hops were searched, it then settled, step by step, into any lower minimum that it reaches with its charge kept, either over less than 0.2 eV or, if that minimum is no hop away, by a way no higher than its lowest hop. The film wasn't annealed about it. At +1 it's the ion Cl⁻ at the chosen O's site, or within 2.5 Å of it. At −1, r²SCAN searched for a form that traps two further electrons on metals, of which one lies within 4.2 Å of that site or of the ion. Where there is none, or the level (+1/−1) lies over the conduction edge, it's a shallow donor as far as this search shows, and any such trap is at most metastable. Its starts had the ion at or beside its site, so that form and level are for an ion that has had no time to diffuse away. Parting into a neutral vacancy and a distant ion is often lower, and is estimated apart, where both were calculated. That adds the vacancy's formation energy to that of the added ion that is its cell's lowest in r²SCAN, with no interaction or barrier. Charge 0 wasn't searched, since all three traps of one electron that we tested gave it to the band in a larger cell. A hop moves the defect by over 1.5 Å, or changes which anions are bonded to each other. It keeps its charge all the way, and in r²SCAN has a barrier back of at least 0.15 eV. Ways on which the charge leaves for a band weren't aimed at, and don't count. A move of under 2.5 Å counts only if the ion both loses a metal and gains one. Changing places with an O was hardly searched. A hop may only cross the void that it's in, and leaving that can take several times as much, so the lowest doesn't show how mobile it is. Its hops were aimed at places between the film's atoms. Most leave its own site vacant, though an O may move in. Those by way of a second vacancy, which may be far lower, weren't searched. A hop's barrier is r²SCAN's highest saddle over the start, with no zero-point energy or correction for images. Where it has several, those within 0.1 eV of that one were tested too, and some lower ones, as where its prefactor is large. Its rate adds the waiting time over any of them that lengthens the wait by a quarter or more in some method. An untested one may still be the slowest. A rate is along that one way, and counts no time in any minimum but the start. A hop's end may fall further. A single hop may be undone, so these aren't the activation energies of diffusion. Climbing-image nudged elastic bands (NEBs) ran towards the likeliest neighbouring minima. A saddle was sought at each hump, and any that converged was relaxed down both sides, until saddles, or NEBs with no hump, joined the two ends, or a few rounds had run. The lowest hops found are given, with each sort of end in turn. Rates are from harmonic transition-state theory with quantum modes and no thermal expansion, times Skodje and Truhlar's tunnelling factor for a parabolic barrier. A prefactor is one saddle's rate divided by exp(−barrier/kT), so it includes the zero-point energy, which the barrier leaves out. Every method's rate has r²SCAN's prefactor, in which any other mode within 15 cm⁻¹ of zero counts as 15. The modes are the whole cell's, at the lower cutoff. Structures and charges are r²SCAN's. A way that was still unjoined after a few rounds of NEBs was dropped, unless those put it under every joined hop, in which case more were run. In, Ga and Zn count as bonded to O, F or N within 2.65, 2.35 and 2.5 Å, and to Cl within 0.35 more. Two anions are bonded within 2.1 Å, or 2.3 with Cl. A metal's count of O leaves out an added O₂. Its bond to O is broken or made if it passes that length by 0.15 Å on both sides.", "film's_making": "The film is modelled by 7 cubic, periodic and stoichiometric cells of 153 atoms, with no surface and no hydrogen of their own. A learned potential cooled each from a melt, at 30 K/ps from 1,900 to 700 K, at no pressure. Most compositions were cooled more slowly, but those like this one then tend to crystallise. 3 more of this film's cells were dropped for beginning to crystallise. r²SCAN relaxed the cells to zero pressure, though a cube keeps a shear stress of about 1 GPa, and aged them: it put a vacancy (neutral, and +2) or a proton at each O, or a hydride beside each metal atom, relaxed, undid that and relaxed again, and kept any form that was over 0.04 eV lower with no O–O or metal–metal bond. A wider search can still find lower ones. A sputtered or ALD film isn't made so, and its structure may differ.", "known_errors": "At 14 sites of seven such defects in two compositions, r²SCAN's search was repeated with about twice the starts and paths. Two, of F and Cl in an O's place, found lower starts and hadn't ended. Of the others' 14 lowest barriers, eight stayed within 0.05 eV, and six fell, by 3 to 23%, so a lower hop is often missed. Converged again in cells four times as large, in r²SCAN at the lower cutoff, 13 barriers moved by 0.06 eV (root mean square; 4% of their mean), and one of them by about 20%. Another, which moves 26 atoms, didn't converge there. At the same structures, 94 r²SCAN barriers, none of them O₂'s, differed in VASP by 0.05 eV (root mean square; 4% of their mean), and the oxide ion's by 9%. Against the RPA at the same structures, 131 barriers of F, Cl, N₂ and the oxide ion differed by 8% in r²SCAN, 4% in HSE06, 5% in DD-PBE0 and 14% in HISS (root mean squares, over their mean of 1.3 eV). These defects' prefactors weren't tested, and nor was the harmonic approximation.", "lab_check": "We know of no measured barrier or rate that is surely this defect's, so these values are unchecked.", "cell": {"atoms": "In18 Zn54 O81", "side_Å": 12.35, "film's_density_g/cm³": 6.03}, "site": "cell 1, site 129 (In3Zn), an O that was chosen at random, apart from its cell's others", "charges": [{"charge": "+1", "start": {"it_is": "a chloride ion", "its_anions": [{"atom": "Cl", "its_metals_(and_how_many_O_each_has)": "In at 2.50 Å (5 O), Zn at 2.67 Å (4 O), In at 2.72 Å (4 O), Zn at 2.77 Å (4 O)", "Bader_charge_e": -0.67}]}, "search": "36 relaxations at neighbouring places, 58 NEBs and 41 saddles, some of which may be the same", "hops": [{"hop": "Cl moves to another place", "its_move_Å": 4.0, "its_metals": {"kept": "In", "lost": "InZn2", "gained": "InZn3"}, "from_its_site_at_the_start_and_the_end_Å": [1.4, 4.1], "an_O_ends_within_1_Å_of_where_it_was": false, "saddles_on_the_way": 7, "film's_change": {"furthest_move": "Cl by 4.00 Å", "move_over_0.5_Å": "1 Cl, 18 O, 18 Zn and 3 In", "bonds_broken": "6 In–O and 21 Zn–O", "bonds_made": "3 In–O and 18 Zn–O"}, "saddle": {"its_unstable_mode_moves_most": "Cl", "its_anions": [{"atom": "Cl", "its_metals_(and_how_many_O_each_has)": "Zn at 2.35 Å (3 O), Zn at 2.53 Å (4 O), In at 2.57 Å (5 O), Zn at 2.82 Å (4 O)", "Bader_charge_e": -0.67}], "atoms_within_3.5_Å_of_the_moving_Cl_xyz": "Cl 0.00 0.00 0.00; Zn -0.49 1.39 1.83; Zn 0.83 -2.35 0.43; In 1.27 0.10 -2.24; O -2.10 0.31 1.58; O 1.26 -1.96 -1.42; O 1.75 1.87 -1.02; Zn -2.65 0.93 -0.25; Zn -0.06 2.55 -1.32; O -1.45 -2.80 -0.25; In -1.89 -1.96 1.77; O 0.09 -2.70 2.09; O -1.99 2.39 -1.44; O 0.90 1.13 3.10", "imaginary_wavenumber_cm⁻¹": 78}, "end": {"it_is": "a chloride ion", "its_anions": [{"atom": "Cl", "its_metals_(and_how_many_O_each_has)": "In at 2.63 Å (5 O), Zn at 2.63 Å (3 O), Zn at 2.64 Å (4 O), Zn at 2.74 Å (3 O), In at 2.78 Å (5 O)", "Bader_charge_e": -0.69}]}, "end_over_the_start_eV": {"r²SCAN": -0.39, "HSE06": -0.41, "DD-PBE0": -0.42, "HISS": -0.39, "HSE06, relaxed": -0.41}, "barrier_eV": {"r²SCAN": 2.17, "HSE06": 2.24, "DD-PBE0": 2.25, "HISS": 2.33, "HSE06, relaxed": 2.23}, "barrier's_range_across_methods": {"eV": 0.16, "percent_of_their_mean": 7}, "zero-point_change_eV": -0.01, "rates": {"100 °C": {"prefactor_THz": 37.0, "log10_of_the_rate_per_second": {"r²SCAN": -15.8, "HSE06": -16.8, "DD-PBE0": -16.8, "HISS": -17.9, "HSE06, relaxed": -16.6}, "range_in_decades": 2.2}, "250 °C": {"prefactor_THz": 40.0, "log10_of_the_rate_per_second": {"r²SCAN": -7.3, "HSE06": -8.0, "DD-PBE0": -8.0, "HISS": -8.9, "HSE06, relaxed": -7.9}, "range_in_decades": 1.6}, "400 °C": {"prefactor_THz": 41.0, "log10_of_the_rate_per_second": {"r²SCAN": -2.6, "HSE06": -3.2, "DD-PBE0": -3.2, "HISS": -3.8, "HSE06, relaxed": -3.1}, "range_in_decades": 1.2}}, "notes": ["Much of the cell rearranges on the way, so its barrier and prefactor may depend strongly on the cell's size."]}], "barriers_of_the_other_hops_that_were_found,_in_r²SCAN_at_the_lower_cutoff_eV": [2.23, 2.3, 2.51, 2.88], "notes": ["While its hops were searched, it settled 0.08 eV under the first search's lowest form, in r²SCAN, and they start from there.", "r²SCAN's search also met a minimum 0.79 eV under the start, with the defect 4.3 Å away and 11 of the atoms moved by over 0.5 Å."]}], "note_on_the_runs": "A run of rough relaxations has up to four, with the time of all and the steps of the longest.", "run_times": ["rough r²SCAN relaxations of a search, in our DFT code, 10 runs (153 atoms): 341 to 800 s each on 4 vCPUs (AMD EPYC, Intel Xeon).", "rough r²SCAN bands, with their saddles and descents, in our DFT code, 58 runs (153 atoms): 153 to 4,383 s each on 4 vCPUs (AMD EPYC, Intel Xeon).", "r²SCAN saddle search and single point, in our DFT code (153 atoms): 204 s on 8 vCPUs (AMD EPYC).", "single points in HSE06, DD-PBE0, HISS, with the search for lower states, in our DFT code, 2 runs (153 atoms): 35 to 37 s each on one H100.", "HSE06 saddle search and single point, in our DFT code (153 atoms): 27 s on one H100.", "r²SCAN relaxation and single point, in our DFT code (153 atoms): 430 s on 8 vCPUs (Intel Xeon).", "HSE06 relaxation and single point, in our DFT code (153 atoms): 28 s on one H100.", "the whole cell's rough r²SCAN force constants, by finite differences, in our DFT code, 2 runs (153 atoms): 143 to 144 s each on one H100."]}